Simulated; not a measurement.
{"formula": "CsVSeS2", "space_group": "P-1", "property": "magnetic ground state among collinear orders", "method": {"name": "r²SCAN+rVV10", "program": "dft", "known_error": "On insulators without a U in our tests, it told rightly whether a magnet has a net moment or is an antiferromagnet in 124 of 135, missed measured ordered moments by 0.4 μB on average, and gave an order to 9 of 22 that really have none. Its competing phases and elements may have used any of our builds. Put on one zero, their energies agreed within 0.13 meV per atom in nine of ten, but about one magnetic run in fifty ended in another state."}, "notes": ["The moments are spins alone, and a site's is that within a sphere whose radius is about 0.4 of its atom's shortest bond.", "A label such as S1 counts that element's sites, in the structure's order.", "Without a U, the gap in r²SCAN+rVV10 of a compound with moments on an open d shell can be several times too narrow."], "caution": "Some of these results are doubtful; see the notes after them.", "values": {"magnetic_order": "antiferromagnetic", "kind_of_order_is_decided_in_this_method": true, "net_moment_μB_per_formula_unit": 0.0, "site_moments_μB": {"V": [0.91, -0.91], "Se": [0.03, -0.03], "S1": [0.04, -0.04], "S2": [0.04, -0.04]}, "list_of_orders": [{"order": "the ground state's order (spins opposed in none of the V–V pairs at 3.02 Å, none at 3.09 Å, all at 6.34 Å and all at 6.93 Å)", "energy_meV_per_magnetic_atom": -1.9}, {"order": "spins opposed in none of the V–V pairs at 3.02 Å, none at 3.09 Å, all at 6.34 Å and none at 6.93 Å", "energy_meV_per_magnetic_atom": -1.4}, {"order": "spins opposed in none of the V–V pairs at 3.02 Å, none at 3.09 Å, none at 6.34 Å and all at 6.93 Å", "energy_meV_per_magnetic_atom": -0.3}, {"order": "parallel spins", "energy_meV_per_magnetic_atom": 0}, {"order": "spins opposed in all of the V–V pairs at 3.02 Å, none at 3.09 Å, all at 6.34 Å and all at 6.93 Å (0.7 μB on V)", "energy_meV_per_magnetic_atom": 100}]}, "structure": {"cell": {"a": 5.884, "b": 7.304, "c": 8.28, "alpha": 122.87, "beta": 94.76, "gamma": 104.62}, "sites": [["Cs", "2i", 0.2738, 0.2925, 0.1159], ["V", "2i", 0.2307, 0.9462, 0.5062], ["Se", "2i", 0.1897, 0.6684, 0.5949], ["S", "2i", 0.1659, 0.2751, 0.6906], ["S", "2i", 0.3864, 0.9033, 0.2589]], "relaxed_in": "r²SCAN+rVV10", "starting_structure": "a guess, made by putting other elements into another crystal's structure, and relaxing or resizing it with learned potentials"}, "ground_state": {"method": "r²SCAN+rVV10", "program": "dft", "energy_above_hull_meV_per_atom": 4}, "notes_on_the_results": {"notes": ["By their coarse meshes of k-points, the list's energies can be several meV off.", "The crystal's relaxation moved far from the starting structure.", "Spins are parallel out to 5.88 Å, and opposed in all of the V–V pairs at 6.34 Å and in all at 6.93 Å. The spins form alternating (0 1 −2) layers, 4.1 Å apart.", "This is the lowest state found from 22 collinear starts. The list's distances and energies, per V, are from rougher runs with fewer k-points, on the structure relaxed from parallel spins. With the full k-points, and relaxed only where that promised a gain, this state lies 1.8 meV per V below parallel spins. Relaxing this order promised next to no gain, so its structure is the one to which the parallel start relaxed. The list leaves out further states, from +75 up."]}}